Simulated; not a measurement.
{"material": "Cmce Ga(111) on P2₁2₁2₁ BaGeO₃(001)", "family": "metals on semiconductors and insulators", "design": {"substrate": "BaGeO3", "film": "Ga", "fit": 1}, "method": "One abrupt interface between two stoichiometric slabs in vacuum, at 0 K, with the film strained to the substrate. Indices are on the axes of each space group's standard setting. Each crystal was relaxed beforehand in r²SCAN+rVV10 in VASP. The learned potential PET-MAD ranked its faces and endings, and with D3 chose the arrangement, and but for magnetic metals and some other magnets set the film's thinning and inner displacements and each slab's far face, which DFT holds as they are. r²SCAN+rVV10 in our DFT code (PAW, 480 eV, dipole correction) relaxed up to 6 Å on each side of the interface, and the same atoms of each slab alone, for up to three pairs of endings. The values are those of the pair with the highest work of separation less the cost of its two cuts, which is the potential's less what the bare slabs gain in DFT. Band edges are those of the unstrained bulk crystals in HSE06, plus any spin–orbit shift from r²SCAN in VASP, lined up by the atoms' potentials in each slab's middle, and followed to the interface along any field there.", "check_against_measurements": {"summary": "The barriers were compared with published measurements on 249 pairs, whatever face was measured and with a pair's two barriers related by its measured gap, and were 0.45 eV off for electrons and 0.53 for holes (root mean square), with the largest misses on wide gaps. Their differences between two substrates under one metal beat predicting none, though for electrons only narrowly without the gaps of over 5 eV, but those between two metals on one substrate didn't: they were 0.44 eV off against 0.38, though 70% of those measured at 0.2 eV or more had the right sign. The works were compared with those of 62 pairs, mostly from liquid drops on ceramics or glass and then raised by 28% (the median by which the solid metals' calculated surface energies exceed their liquids' measured surface tensions), and were 0.76 J/m² too high on average, most of all on nitrides, SiC and diamond, and their differences were worse than predicting none (1.04 against 0.54 J/m²). The dipole is unchecked. Where two metals' barriers were calculated to differ by 0.65 eV or more, the measured difference was typically a third of that, so a ranking of metals is the calculation's, and may not hold in real contacts. The 25 electron barriers that were calculated at 0.6 eV or less, with 1.5 eV or more for holes, were 0.5 eV too low on average. About a fifth of the library was added after this comparison: most of its magnets, ordered alloys and semimetals, every crystal of over 24 atoms, and those with Pr, Nd or a noble gas. Eleven electron barriers with those metals, seven of them Cr's, were then 0.77 eV off, or 0.43 without Cr on BN, which was 2.2 eV too low. Three more were stopped unfinished.", "properties": {"electron barrier": {"bar": "missed, with an error in a change of substrate of 0.63 eV, against a bar of 0.40 and 1.31 for predicting no change", "least_change_taken_as_resolved": "0.65 eV"}, "hole barrier": {"bar": "missed, with an error in a change of substrate of 0.80 eV, against a bar of 0.40 and 1.71 for predicting no change", "least_change_taken_as_resolved": "0.8 eV"}}, "failed": {"a barrier's change between two metals on one substrate": "an error of 0.44 eV, against a bar of 0.40 and 0.38 for predicting no change", "work of separation": "an error in a change of 1.04 J/m², against a bar of 0.45 and 0.54 for predicting no change"}}, "known_limit": "Against measurements of liquid metals on crystals with a gap, this method's works of separation did worse than predicting no change. They are those of ideal, clean faces, and can be many times the measured ones, above all on diamond, SiC and nitrides.", "warnings": ["Nothing tests how far the two crystals would react in time, or whether this interface could be grown. Other faces, endings or oxygen contents can give very different values."], "caution": "Some of these results are doubtful; see the notes after them.", "substrate": {"formula": "BaGeO3", "space_group": "P2_12_12_1", "lattice_lengths_A": [4.594, 5.7, 12.793], "face": "(001)", "cells_in_the_ending": 1, "outer_planes_before_relaxing": "O, Ba at 0.5 Å, GeO at 1.2 Å, O at 1.6 Å", "on_the_relaxed_bare_face": "each element's outermost atom lies at a depth of 0.0 Å for O, 0.4 Å for Ba and 1.1 Å for Ge", "hse06_gap_eV": 5.51, "r2scan_rvv10_gap_without_spin_orbit_coupling_eV": 4.32, "spin_orbit_coupling_included": true, "bare_ionisation_energy_eV": 6.62, "bare_electron_affinity_eV": 1.11}, "film": {"formula": "Ga", "space_group": "Cmce", "lattice_lengths_A": [4.465, 7.564, 4.483], "face": "(111)", "cells_in_the_ending": 1, "outer_planes_before_relaxing": "Ga, Ga at 0.5 Å, Ga at 0.9 Å, Ga at 1.4 Å", "note": "The lattice lengths are the unstrained crystal's, and the bare levels the strained film's.", "bare_work_function_eV": 4.26}, "fit": "2 cells of Ga(111) on 2 of BaGeO₃(001), with [1-10] along [100], in 52.4 Å² and 92 atoms; the film is strained by +4.7% and −3.5% in the plane and −0.4% along its normal", "values": {"electron_barrier_eV": 1.02, "hole_barrier_eV": 4.49, "work_of_separation_J_per_m2": 0.81, "shortest_distance_across_A": 2.01, "interface_dipole_eV": 2.13}, "standard_errors": {}, "definitions": {"electron_barrier_eV": "The substrate's conduction edge less the Fermi level.", "hole_barrier_eV": "The Fermi level less the substrate's valence edge.", "work_of_separation_J_per_m2": "The energy to part the interface into two relaxed slabs, with the film still strained.", "shortest_distance_across_A": "The shortest distance between an atom of the substrate and one of the film.", "interface_dipole_eV": "How far joining raises the film's levels against the substrate's, from where a common vacuum level puts them."}, "search": ["the learned potential PET-MAD, with D3's dispersion, relaxed 32 placings, and has a work of separation of 0.91 J/m² for this one", "BaGeO₃ ends, before relaxing and in one cell of its face, in O, Ba at 0.5 Å, GeO at 1.2 Å, O at 1.6 Å", "Ga ends, before relaxing and in one cell of its face, in Ga, Ga at 0.5 Å, Ga at 0.9 Å, Ga at 1.4 Å"], "other_endings": [], "bonding": "shortest distance across 2.01 Å (Ga–O, the film's atom first); contacts within 1.17 times their covalent radii and 0.7 Å of both atoms' shortest: Ga–O 3.8 per nm² at 2.01 Å, Ga–Ba 9.5 per nm² at 3.42–3.89 Å", "structure": {"cell_A": [[4.594, 0.0, 0.0], [0.0, 11.4, 0.0], [0.0, 0.0, 43.2]], "symbols": "O Ba O Ge O O Ge O Ba O O Ba O Ge O O Ge O Ba O O Ba O Ge O O Ge O Ba O O Ba O Ge O O Ge O Ba O O Ba O Ge O O Ge O Ba O O Ba O Ge O O Ge O Ba O Ga Ga Ga Ga Ga Ga Ga Ga Ga Ga Ga Ga Ga Ga Ga Ga Ga Ga Ga Ga Ga Ga Ga Ga Ga Ga Ga Ga Ga Ga Ga Ga", "substrate_atoms": 60, "positions_from_the_learned_potential_A": [[1.08, 5.24, 7.14], [3.3, 1.01, 7.55], [1.07, 2.3, 8.08], [0.78, 3.98, 8.26], [3.58, 4.01, 8.6], [1.28, 4.43, 9.96], [3.06, 4.56, 10.23], [3.35, 0.57, 10.31], [1.0, 1.8, 11.03], [3.4, 3.5, 11.53], [1.17, 0.64, 13.41], [3.55, 4.67, 13.88], [1.2, 3.45, 14.54], [1.49, 1.75, 14.69], [3.27, 1.65, 15.0], [0.98, 1.2, 16.33], [3.78, 1.1, 16.65], [3.49, 5.1, 16.79], [1.26, 3.88, 17.45], [3.47, 2.21, 17.92], [1.09, 4.99, 19.91], [3.32, 0.99, 20.22], [1.08, 2.18, 21.04], [0.77, 3.87, 21.17], [3.59, 3.94, 21.5], [1.28, 4.39, 22.84], [3.06, 4.55, 23.11], [3.37, 0.55, 23.15], [1.03, 1.68, 23.8], [3.41, 3.41, 24.38], [1.08, 10.94, 7.14], [3.3, 6.71, 7.55], [1.07, 8.0, 8.08], [0.78, 9.69, 8.26], [3.58, 9.71, 8.6], [1.28, 10.13, 9.96], [3.06, 10.26, 10.23], [3.35, 6.27, 10.31], [1.0, 7.5, 11.03], [3.4, 9.2, 11.53], [1.17, 6.34, 13.41], [3.55, 10.37, 13.88], [1.2, 9.15, 14.54], [1.49, 7.45, 14.69], [3.27, 7.35, 15.0], [0.98, 6.9, 16.33], [3.78, 6.8, 16.65], [3.49, 10.8, 16.79], [1.26, 9.58, 17.45], [3.47, 7.91, 17.92], [1.1, 10.7, 19.87], [3.31, 6.67, 20.23], [1.07, 7.89, 21.03], [0.77, 9.58, 21.13], [3.58, 9.68, 21.42], [1.28, 10.13, 22.78], [3.06, 10.27, 23.03], [3.36, 6.24, 23.16], [0.99, 7.4, 23.8], [3.41, 9.09, 24.26], [1.04, 2.27, 36.06], [4.52, 4.69, 35.83], [2.21, 5.69, 35.62], [3.29, 2.46, 35.0], [3.46, 4.59, 33.34], [0.01, 1.21, 33.07], [2.18, 2.36, 32.53], [1.04, 4.73, 32.1], [3.47, 1.13, 30.5], [2.37, 3.51, 30.04], [4.59, 4.63, 29.58], [1.09, 1.24, 29.3], [1.24, 3.32, 27.53], [0.07, 5.77, 27.11], [4.48, 1.07, 27.01], [3.44, 3.6, 26.33], [3.34, 7.97, 36.06], [2.22, 10.39, 35.83], [4.5, 11.39, 35.62], [0.99, 8.16, 35.0], [1.16, 10.29, 33.34], [2.31, 6.91, 33.07], [4.48, 8.06, 32.53], [3.33, 10.43, 32.1], [1.17, 6.87, 30.52], [4.56, 9.18, 29.93], [2.23, 10.24, 29.48], [3.36, 6.97, 29.27], [0.91, 9.01, 27.39], [2.2, 0.01, 27.01], [2.36, 6.83, 26.93], [3.3, 9.18, 26.21]], "relaxed_positions_A": [[1.08, 5.24, 7.14], [3.3, 1.01, 7.55], [1.07, 2.3, 8.08], [0.78, 3.98, 8.26], [3.58, 4.01, 8.6], [1.28, 4.43, 9.96], [3.06, 4.56, 10.23], [3.35, 0.57, 10.31], [1.0, 1.8, 11.03], [3.4, 3.5, 11.53], [1.17, 0.64, 13.41], [3.55, 4.67, 13.88], [1.2, 3.45, 14.54], [1.49, 1.75, 14.69], [3.27, 1.65, 15.0], [0.98, 1.2, 16.33], [3.78, 1.1, 16.65], [3.49, 5.1, 16.79], [1.26, 3.88, 17.45], [3.47, 2.21, 17.92], [1.08, 4.98, 19.85], [3.31, 0.99, 20.27], [1.07, 2.18, 20.96], [0.76, 3.87, 21.13], [3.58, 3.94, 21.46], [1.28, 4.4, 22.78], [3.06, 4.55, 23.07], [3.37, 0.56, 23.1], [1.03, 1.69, 23.85], [3.39, 3.4, 24.33], [1.08, 10.94, 7.14], [3.3, 6.71, 7.55], [1.07, 8.0, 8.08], [0.78, 9.69, 8.26], [3.58, 9.71, 8.6], [1.28, 10.13, 9.96], [3.06, 10.26, 10.23], [3.35, 6.27, 10.31], [1.0, 7.5, 11.03], [3.4, 9.2, 11.53], [1.17, 6.34, 13.41], [3.55, 10.37, 13.88], [1.2, 9.15, 14.54], [1.49, 7.45, 14.69], [3.27, 7.35, 15.0], [0.98, 6.9, 16.33], [3.78, 6.8, 16.65], [3.49, 10.8, 16.79], [1.26, 9.58, 17.45], [3.47, 7.91, 17.92], [1.1, 10.7, 19.81], [3.3, 6.68, 20.28], [1.06, 7.9, 20.96], [0.77, 9.59, 21.09], [3.58, 9.7, 21.38], [1.28, 10.15, 22.73], [3.06, 10.27, 23.01], [3.35, 6.24, 23.08], [0.98, 7.4, 23.84], [3.41, 9.06, 24.2], [1.08, 2.3, 36.08], [4.56, 4.72, 35.85], [2.24, 5.72, 35.65], [3.32, 2.49, 35.03], [3.49, 4.62, 33.37], [0.05, 1.25, 33.09], [2.22, 2.39, 32.56], [1.07, 4.76, 32.13], [3.49, 1.17, 30.54], [2.38, 3.51, 30.02], [4.59, 4.65, 29.62], [1.09, 1.26, 29.3], [1.2, 3.33, 27.52], [0.07, 5.75, 27.07], [4.44, 1.08, 27.01], [3.42, 3.58, 26.33], [3.37, 8.0, 36.08], [2.26, 10.42, 35.85], [4.54, 11.42, 35.65], [1.03, 8.19, 35.03], [1.2, 10.32, 33.37], [2.35, 6.95, 33.09], [4.51, 8.09, 32.56], [3.37, 10.46, 32.13], [1.21, 6.91, 30.52], [4.55, 9.2, 29.96], [2.22, 10.26, 29.5], [3.37, 6.99, 29.24], [0.95, 8.98, 27.4], [2.17, -0.03, 26.96], [2.36, 6.81, 26.91], [3.32, 9.18, 26.2]], "largest_force_eV_per_A": 0.064}, "notes_on_the_results": {"warnings": ["The joined cell has rearranged, moving an atom of Ga in Ga by 2.4 Å, and another search could end elsewhere."]}, "run_times": ["structure search with the learned potential PET-MAD and D3 (92 atoms): 208 s on 16 vCPUs (AMD EPYC).", "r²SCAN+rVV10 potentials and edges of a bulk crystal in our DFT code (20 atoms): 19 s on 16 vCPUs (AMD EPYC).", "HSE06 band edges of a bulk crystal in our DFT code (20 atoms): 12 s on 60 vCPUs (AMD EPYC).", "r²SCAN+rVV10 relaxation of a slab in our DFT code, 3 runs (32 to 92 atoms): 59 to 209 s each on 16 vCPUs (Intel Xeon).", "r²SCAN+rVV10 single point of a slab in our DFT code, 3 runs (32 to 92 atoms): 65 to 288 s each on 16 vCPUs (Intel Xeon)."]}